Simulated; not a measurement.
{"material": "Pnma NiGe(101) on Pnma PbCl₂(001)", "family": "metals on semiconductors and insulators", "design": {"substrate": "PbCl2", "film": "NiGe", "fit": 1}, "method": "One abrupt interface between two stoichiometric slabs in vacuum, at 0 K, with the film strained to the substrate. Indices are on the axes of each space group's standard setting. Each crystal was relaxed beforehand in r²SCAN+rVV10 in VASP. The learned potential PET-MAD ranked its faces and endings, and with D3 chose the arrangement, and but for magnetic metals and some other magnets set the film's thinning and inner displacements and each slab's far face, which DFT holds as they are. r²SCAN+rVV10 in our DFT code (PAW, 480 eV, dipole correction) relaxed up to 6 Å on each side of the interface, and the same atoms of each slab alone, for up to three pairs of endings. The values are those of the pair with the highest work of separation less the cost of its two cuts, which is the potential's less what the bare slabs gain in DFT. Band edges are those of the unstrained bulk crystals in HSE06, plus any spin–orbit shift, lined up by the atoms' potentials in each slab's middle, and followed to the interface along any field there. The spin–orbit shifts of PbCl₂ are HSE06's own, on that build. They're how far the whole zone's edges move, against the mean potential, when the coupling is turned on.", "check_against_measurements": {"summary": "The barriers were compared with published measurements on 249 pairs, whatever face was measured and with a pair's two barriers related by its measured gap, and were 0.45 eV off for electrons and 0.53 for holes (root mean square), with the largest misses on wide gaps. Their differences between two substrates under one metal beat predicting none, though for electrons only narrowly without the gaps of over 5 eV, but those between two metals on one substrate didn't: they were 0.44 eV off against 0.38, though 70% of those measured at 0.2 eV or more had the right sign. The works were compared with those of 62 pairs, mostly from liquid drops on ceramics or glass and then raised by 28% (the median by which the solid metals' calculated surface energies exceed their liquids' measured surface tensions), and were 0.76 J/m² too high on average, most of all on nitrides, SiC and diamond, and their differences were worse than predicting none (1.04 against 0.54 J/m²). The dipole is unchecked. Where two metals' barriers were calculated to differ by 0.65 eV or more, the measured difference was typically a third of that, so a ranking of metals is the calculation's, and may not hold in real contacts. The 25 electron barriers that were calculated at 0.6 eV or less, with 1.5 eV or more for holes, were 0.5 eV too low on average. About a fifth of the library was added after this comparison: most of its magnets, ordered alloys and semimetals, every crystal of over 24 atoms, and those with Pr, Nd or a noble gas. Eleven electron barriers with those metals, seven of them Cr's, were then 0.77 eV off, or 0.43 without Cr on BN, which was 2.2 eV too low. Three more were stopped unfinished.", "properties": {"electron barrier": {"bar": "missed, with an error in a change of substrate of 0.63 eV, against a bar of 0.40 and 1.31 for predicting no change", "least_change_taken_as_resolved": "0.65 eV"}, "hole barrier": {"bar": "missed, with an error in a change of substrate of 0.80 eV, against a bar of 0.40 and 1.71 for predicting no change", "least_change_taken_as_resolved": "0.8 eV"}}, "failed": {"a barrier's change between two metals on one substrate": "an error of 0.44 eV, against a bar of 0.40 and 0.38 for predicting no change", "work of separation": "an error in a change of 1.04 J/m², against a bar of 0.45 and 0.54 for predicting no change"}}, "known_limit": "Against measurements of liquid metals on crystals with a gap, this method's works of separation did worse than predicting no change. They are those of ideal, clean faces, and can be many times the measured ones, above all on diamond, SiC and nitrides.", "warnings": ["Nothing tests how far the two crystals would react in time, or whether this interface could be grown. Other faces, endings or oxygen contents can give very different values."], "caution": "Some of these results are doubtful; see the notes after them.", "substrate": {"formula": "PbCl2", "space_group": "Pnma", "lattice_lengths_A": [7.567, 4.524, 9.055], "face": "(001)", "cells_in_the_ending": 1, "outer_planes_before_relaxing": "Cl, PbCl at 0.7 Å, PbCl at 2.2 Å, Cl at 2.9 Å", "on_the_relaxed_bare_face": "each element's outermost atom lies at a depth of 0.0 Å for Cl and 0.8 Å for Pb", "hse06_gap_eV": 4.14, "r2scan_rvv10_gap_without_spin_orbit_coupling_eV": 4.26, "spin_orbit_coupling_included": true, "bare_ionisation_energy_eV": 7.28, "bare_electron_affinity_eV": 3.14}, "film": {"formula": "NiGe", "space_group": "Pnma", "lattice_lengths_A": [5.315, 3.426, 5.777], "face": "(101)", "cells_in_the_ending": 1, "outer_planes_before_relaxing": "Ni₂Ge, Ge at 0.8 Å, Ge at 1.6 Å, Ni₂Ge at 2.4 Å", "on_the_relaxed_bare_face": "each element's outermost atom lies at a depth of 0.0 Å for Ge and 0.2 Å for Ni", "note": "The lattice lengths are the unstrained crystal's, and the bare levels the strained film's.", "bare_work_function_eV": 4.71}, "fit": "4 cells of NiGe(101) on 3 of PbCl₂(001), with [10-1] along [100], in 102.7 Å² and 168 atoms; the film is strained by −1.0% and −3.6% in the plane and +1.2% along its normal", "values": {"electron_barrier_eV": 0.8, "hole_barrier_eV": 3.34, "work_of_separation_J_per_m2": 0.69, "shortest_distance_across_A": 2.25, "interface_dipole_eV": 0.77}, "standard_errors": {}, "definitions": {"electron_barrier_eV": "The substrate's conduction edge less the Fermi level.", "hole_barrier_eV": "The Fermi level less the substrate's valence edge.", "work_of_separation_J_per_m2": "The energy to part the interface into two relaxed slabs, with the film still strained.", "shortest_distance_across_A": "The shortest distance between an atom of the substrate and one of the film.", "interface_dipole_eV": "How far joining raises the film's levels against the substrate's, from where a common vacuum level puts them."}, "search": ["the learned potential PET-MAD, with D3's dispersion, relaxed 32 placings of 2 pairs of endings, and has a work of separation of 0.75 J/m² for this one", "PbCl₂ ends, before relaxing and in one cell of its face, in Cl, PbCl at 0.7 Å, PbCl at 2.2 Å, Cl at 2.9 Å", "NiGe ends, before relaxing and in one cell of its face, in Ni₂Ge, Ge at 0.8 Å, Ge at 1.6 Å, Ni₂Ge at 2.4 Å"], "other_endings": ["in the same DFT with NiGe ending in Ge, Ni₂Ge at 0.8 Å, Ni₂Ge at 2.3 Å, which ranks 0.07 J/m² behind: electron barrier 1.52 eV, hole barrier 2.63 eV, dipole +0.31 eV and work of separation 0.41 J/m², with a bare work function of 4.97 eV for NiGe and Ni–Cl nearest across (its joined cell's furthest atom, of Cl, moved 0.50 Å)"], "bonding": "shortest distance across 2.25 Å (Ni–Cl, the film's atom first); contacts within 1.17 times their covalent radii and 0.7 Å of both atoms' shortest: Ni–Cl 5.8 per nm² at 2.25–2.46 Å, Ge–Pb 2.9 per nm² at 3.02–3.08 Å", "structure": {"cell_A": [[0.0, 7.567, 0.0], [-13.572, 0.0, 0.0], [0.0, 0.0, 43.2]], "symbols": "Cl Pb Cl Cl Pb Cl Cl Pb Cl Cl Pb Cl Cl Pb Cl Cl Pb Cl Cl Pb Cl Cl Pb Cl Cl Pb Cl Cl Pb Cl Cl Pb Cl Cl Pb Cl Cl Pb Cl Cl Pb Cl Cl Pb Cl Cl Pb Cl Cl Pb Cl Cl Pb Cl Cl Pb Cl Cl Pb Cl Cl Pb Cl Cl Pb Cl Cl Pb Cl Cl Pb Cl Ni Ni Ge Ge Ge Ge Ni Ni Ni Ni Ge Ge Ge Ge Ni Ni Ni Ni Ge Ge Ge Ge Ni Ni Ni Ni Ge Ge Ge Ge Ni Ni Ni Ni Ge Ge Ge Ge Ni Ni Ni Ni Ge Ge Ge Ge Ni Ni Ni Ni Ge Ge Ge Ge Ni Ni Ni Ni Ge Ge Ge Ge Ni Ni Ni Ni Ge Ge Ge Ge Ni Ni Ni Ni Ge Ge Ge Ge Ni Ni Ni Ni Ge Ge Ge Ge Ni Ni Ni Ni Ge Ge Ge Ge Ni Ni", "substrate_atoms": 72, "positions_from_the_learned_potential_A": [[-5.66, 7.47, 7.12], [-7.92, 5.75, 7.88], [-7.92, 2.6, 7.78], [-5.66, 4.73, 9.31], [-5.65, 1.76, 9.31], [-7.92, 7.31, 10.1], [-7.92, 3.64, 11.71], [-5.66, 5.58, 12.29], [-5.66, 1.08, 12.49], [-7.92, 6.49, 13.85], [-7.92, 1.98, 14.04], [-5.66, 3.95, 14.64], [-5.66, 0.16, 16.23], [-7.92, 5.77, 16.82], [-7.92, 2.71, 17.02], [-5.66, 4.86, 18.37], [-5.66, 1.8, 18.57], [-7.92, 7.38, 19.17], [-7.96, 3.79, 20.76], [-5.81, 5.62, 21.34], [-5.82, 1.0, 21.53], [-7.95, 6.36, 23.32], [-7.96, 1.98, 23.41], [-5.49, 3.8, 23.63], [-1.13, 7.47, 7.12], [-3.4, 5.75, 7.88], [-3.39, 2.6, 7.78], [-1.13, 4.73, 9.31], [-1.13, 1.76, 9.31], [-3.39, 7.31, 10.1], [-3.39, 3.64, 11.71], [-1.13, 5.58, 12.29], [-1.13, 1.08, 12.49], [-3.39, 6.49, 13.85], [-3.39, 1.98, 14.04], [-1.13, 3.95, 14.64], [-1.13, 0.16, 16.23], [-3.39, 5.77, 16.82], [-3.39, 2.71, 17.02], [-1.13, 4.86, 18.37], [-1.13, 1.8, 18.57], [-3.38, 7.4, 19.24], [-3.35, 3.66, 20.7], [-1.32, 5.54, 21.26], [-1.04, 0.93, 21.62], [-3.53, 6.41, 23.06], [-3.47, 1.73, 22.93], [-1.25, 3.76, 23.95], [-10.18, 7.47, 7.12], [-12.44, 5.75, 7.88], [-12.44, 2.6, 7.78], [-10.18, 4.73, 9.31], [-10.18, 1.76, 9.31], [-12.44, 7.31, 10.1], [-12.44, 3.64, 11.71], [-10.18, 5.58, 12.29], [-10.18, 1.08, 12.49], [-12.44, 6.49, 13.85], [-12.44, 1.98, 14.04], [-10.18, 3.95, 14.64], [-10.18, 0.16, 16.23], [-12.44, 5.77, 16.82], [-12.44, 2.71, 17.02], [-10.18, 4.86, 18.37], [-10.18, 1.8, 18.57], [-12.43, 7.41, 19.18], [-12.51, 3.82, 20.85], [-10.14, 5.7, 21.32], [-10.08, 1.03, 21.48], [-12.1, 6.5, 23.39], [-12.32, 1.85, 23.04], [-10.27, 3.84, 23.57], [-4.66, 6.37, 35.87], [-2.97, 2.62, 35.8], [-4.67, 1.05, 36.08], [-4.67, 4.15, 35.27], [-2.97, 6.18, 34.36], [-2.97, 1.65, 33.71], [-4.66, 0.08, 33.51], [-2.97, 3.94, 33.49], [-4.67, 2.28, 32.07], [-2.97, 6.14, 32.01], [-4.67, 4.55, 31.91], [-4.67, 0.05, 31.2], [-2.99, 2.11, 30.45], [-3.0, 5.15, 29.74], [-4.68, 3.56, 29.58], [-2.98, 7.42, 29.58], [-4.69, 5.78, 28.16], [-2.98, 2.08, 28.14], [-4.66, 0.48, 27.96], [-4.63, 3.56, 27.22], [-2.95, 5.6, 26.52], [-2.93, 1.15, 25.84], [-4.56, 7.09, 25.79], [-2.84, 3.43, 25.72], [-8.06, 6.37, 35.87], [-6.36, 2.62, 35.8], [-8.06, 1.05, 36.08], [-8.06, 4.15, 35.27], [-6.36, 6.18, 34.36], [-6.36, 1.65, 33.71], [-8.06, 0.08, 33.51], [-6.36, 3.94, 33.49], [-8.06, 2.28, 32.07], [-6.36, 6.14, 32.01], [-8.06, 4.55, 31.91], [-8.06, 0.05, 31.2], [-6.37, 2.1, 30.41], [-6.39, 5.16, 29.72], [-8.07, 3.56, 29.56], [-6.39, 7.43, 29.53], [-8.06, 5.8, 28.11], [-6.35, 2.08, 28.05], [-8.06, 0.49, 27.81], [-8.05, 3.57, 27.21], [-6.34, 5.63, 26.4], [-6.26, 1.07, 25.76], [-8.05, 7.1, 25.6], [-6.36, 3.39, 25.66], [-11.45, 6.37, 35.87], [-9.76, 2.62, 35.8], [-11.45, 1.05, 36.08], [-11.45, 4.15, 35.27], [-9.75, 6.18, 34.36], [-9.75, 1.65, 33.71], [-11.45, 0.08, 33.51], [-9.76, 3.94, 33.49], [-11.45, 2.28, 32.07], [-9.76, 6.14, 32.01], [-11.45, 4.55, 31.91], [-11.45, 0.05, 31.2], [-9.76, 2.1, 30.39], [-9.75, 5.16, 29.72], [-11.44, 3.56, 29.56], [-9.75, 7.43, 29.51], [-11.44, 5.78, 28.12], [-9.77, 2.08, 28.02], [-11.46, 0.48, 27.87], [-11.49, 3.56, 27.19], [-9.77, 5.64, 26.39], [-9.82, 1.08, 25.73], [-11.55, 7.08, 25.66], [-9.74, 3.39, 25.67], [-1.27, 6.37, 35.87], [-13.15, 2.62, 35.8], [-1.27, 1.05, 36.08], [-1.27, 4.15, 35.27], [-13.15, 6.18, 34.36], [-13.15, 1.65, 33.71], [-1.27, 0.08, 33.51], [-13.15, 3.94, 33.49], [-1.27, 2.28, 32.07], [-13.15, 6.14, 32.01], [-1.28, 4.55, 31.91], [-1.27, 0.05, 31.2], [-13.13, 2.1, 30.44], [-13.11, 5.15, 29.74], [-1.27, 3.57, 29.68], [-13.13, 7.42, 29.57], [-1.27, 5.8, 28.24], [-13.14, 2.08, 28.12], [-1.27, 0.51, 28.04], [-1.27, 3.57, 27.4], [-13.19, 5.61, 26.49], [-13.24, 1.13, 25.84], [-1.31, 7.11, 25.9], [-13.29, 3.42, 25.71]], "relaxed_positions_A": [[-5.66, 7.47, 7.12], [-7.92, 5.75, 7.88], [-7.92, 2.6, 7.78], [-5.66, 4.73, 9.31], [-5.65, 1.76, 9.31], [-7.92, 7.31, 10.1], [-7.92, 3.64, 11.71], [-5.66, 5.58, 12.29], [-5.66, 1.08, 12.49], [-7.92, 6.49, 13.85], [-7.92, 1.98, 14.04], [-5.66, 3.95, 14.64], [-5.66, 0.16, 16.23], [-7.92, 5.77, 16.82], [-7.92, 2.71, 17.02], [-5.66, 4.86, 18.37], [-5.66, 1.8, 18.57], [-7.92, 7.39, 19.14], [-7.95, 3.77, 20.74], [-5.83, 5.65, 21.33], [-5.83, 1.0, 21.49], [-7.97, 6.4, 23.28], [-7.95, 2.02, 23.37], [-5.55, 3.8, 23.58], [-1.13, 7.47, 7.12], [-3.4, 5.75, 7.88], [-3.39, 2.6, 7.78], [-1.13, 4.73, 9.31], [-1.13, 1.76, 9.31], [-3.39, 7.31, 10.1], [-3.39, 3.64, 11.71], [-1.13, 5.58, 12.29], [-1.13, 1.08, 12.49], [-3.39, 6.49, 13.85], [-3.39, 1.98, 14.04], [-1.13, 3.95, 14.64], [-1.13, 0.16, 16.23], [-3.39, 5.77, 16.82], [-3.39, 2.71, 17.02], [-1.13, 4.86, 18.37], [-1.13, 1.8, 18.57], [-3.38, 7.41, 19.18], [-3.34, 3.65, 20.68], [-1.27, 5.51, 21.32], [-1.05, 0.91, 21.54], [-3.5, 6.39, 22.95], [-3.48, 1.73, 22.91], [-1.25, 3.75, 23.94], [-10.18, 7.47, 7.12], [-12.44, 5.75, 7.88], [-12.44, 2.6, 7.78], [-10.18, 4.73, 9.31], [-10.18, 1.76, 9.31], [-12.44, 7.31, 10.1], [-12.44, 3.64, 11.71], [-10.18, 5.58, 12.29], [-10.18, 1.08, 12.49], [-12.44, 6.49, 13.85], [-12.44, 1.98, 14.04], [-10.18, 3.95, 14.64], [-10.18, 0.16, 16.23], [-12.44, 5.77, 16.82], [-12.44, 2.71, 17.02], [-10.18, 4.86, 18.37], [-10.18, 1.8, 18.57], [-12.43, 7.41, 19.15], [-12.51, 3.77, 20.8], [-10.14, 5.69, 21.34], [-10.08, 1.03, 21.46], [-12.11, 6.5, 23.35], [-12.34, 1.83, 23.01], [-10.25, 3.82, 23.54], [-4.66, 6.36, 35.87], [-2.97, 2.61, 35.8], [-4.66, 1.04, 36.08], [-4.67, 4.14, 35.28], [-2.97, 6.17, 34.36], [-2.97, 1.64, 33.71], [-4.66, 0.07, 33.51], [-2.97, 3.93, 33.49], [-4.67, 2.27, 32.07], [-2.97, 6.14, 32.01], [-4.67, 4.54, 31.92], [-4.67, 0.04, 31.2], [-2.99, 2.08, 30.46], [-2.99, 5.13, 29.77], [-4.68, 3.53, 29.58], [-2.98, 7.4, 29.58], [-4.67, 5.78, 28.17], [-2.97, 2.08, 28.14], [-4.65, 0.48, 27.96], [-4.61, 3.56, 27.21], [-2.95, 5.56, 26.48], [-2.96, 1.1, 25.82], [-4.6, 7.06, 25.82], [-2.79, 3.36, 25.72], [-8.06, 6.36, 35.87], [-6.36, 2.61, 35.8], [-8.06, 1.04, 36.08], [-8.06, 4.14, 35.28], [-6.36, 6.17, 34.36], [-6.36, 1.64, 33.71], [-8.06, 0.07, 33.51], [-6.36, 3.93, 33.49], [-8.06, 2.27, 32.07], [-6.36, 6.14, 32.01], [-8.06, 4.54, 31.92], [-8.06, 0.04, 31.2], [-6.37, 2.09, 30.41], [-6.37, 5.14, 29.74], [-8.07, 3.54, 29.54], [-6.38, 7.41, 29.53], [-8.05, 5.79, 28.11], [-6.34, 2.08, 28.05], [-8.05, 0.49, 27.84], [-8.04, 3.57, 27.19], [-6.33, 5.59, 26.41], [-6.29, 1.04, 25.77], [-8.05, 7.04, 25.65], [-6.33, 3.33, 25.66], [-11.45, 6.36, 35.87], [-9.76, 2.61, 35.8], [-11.45, 1.04, 36.08], [-11.45, 4.14, 35.28], [-9.75, 6.17, 34.36], [-9.75, 1.64, 33.71], [-11.45, 0.07, 33.51], [-9.76, 3.93, 33.49], [-11.45, 2.27, 32.07], [-9.76, 6.14, 32.01], [-11.45, 4.54, 31.92], [-11.45, 0.04, 31.2], [-9.75, 2.09, 30.4], [-9.75, 5.15, 29.72], [-11.44, 3.54, 29.55], [-9.75, 7.41, 29.51], [-11.47, 5.78, 28.12], [-9.77, 2.08, 28.02], [-11.47, 0.47, 27.87], [-11.51, 3.56, 27.17], [-9.77, 5.6, 26.41], [-9.81, 1.04, 25.74], [-11.52, 7.04, 25.68], [-9.75, 3.34, 25.68], [-1.27, 6.36, 35.87], [-13.15, 2.61, 35.8], [-1.27, 1.04, 36.08], [-1.27, 4.14, 35.28], [-13.15, 6.17, 34.36], [-13.15, 1.64, 33.71], [-1.27, 0.07, 33.51], [-13.15, 3.93, 33.49], [-1.27, 2.27, 32.07], [-13.15, 6.14, 32.01], [-1.27, 4.54, 31.92], [-1.27, 0.04, 31.2], [-13.12, 2.08, 30.45], [-13.13, 5.13, 29.76], [-1.27, 3.52, 29.7], [-13.13, 7.4, 29.56], [-1.28, 5.81, 28.24], [-13.14, 2.08, 28.12], [-1.28, 0.5, 28.01], [-1.27, 3.59, 27.43], [-13.2, 5.58, 26.46], [-13.22, 1.08, 25.84], [-1.32, 7.08, 25.89], [-13.34, 3.36, 25.72]], "largest_force_eV_per_A": 0.044}, "notes_on_the_results": {"warnings": ["The comparison with measurements had no search of the whole zone, and took every spin–orbit shift from r²SCAN, so it doesn't test how the edges of PbCl₂ are found here."]}, "run_times": ["structure search with the learned potential PET-MAD and D3 (168 atoms): 257 s on 16 vCPUs (Intel Xeon).", "r²SCAN+rVV10 potentials and edges of a bulk crystal in our DFT code (12 atoms): 6 s on 16 vCPUs (AMD EPYC).", "HSE06 band edges of a bulk crystal in our DFT code (12 atoms): 9 s on 16 vCPUs (AMD EPYC).", "r²SCAN+rVV10 relaxation of a slab in our DFT code, 5 runs (72 to 168 atoms): 43 to 1,100 s each on 16 vCPUs (Intel Xeon).", "r²SCAN+rVV10 single point of a slab in our DFT code, 2 runs (168 atoms): 450 to 654 s each on 60 vCPUs (Intel Xeon).", "r²SCAN+rVV10 single point of a slab in our DFT code, 3 runs (72 to 96 atoms): 82 to 352 s each on 16 vCPUs (Intel Xeon).", "HSE06 band edges of PbCl₂, at listed points and over the zone, in our DFT code (12 atoms): 16 s on 16 vCPUs (AMD EPYC).", "HSE06 band edges of PbCl₂ over the zone, without and with spin–orbit coupling, each started from r²SCAN, in our DFT code (12 atoms): 79 s on 16 vCPUs (Intel Xeon)."]}